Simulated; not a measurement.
{"series": "Paramagnetic pairs with Mg on a site of C in diamond, at the charge +2", "what_changes": "its partner (a small v is a vacancy)", "about": "These values are gathered from the members' own records, and the series may have further members that aren't given here. A pair of members is compared in the methods that have both. The methods disagree on it if two put it in opposite orders, each by more than any stated margin, and it's otherwise too close to tell if one is within that margin. Signs are counted likewise. A percentage is null where the mean size is within the margin. Agreement between methods doesn't show that they're right.", "quantities": [{"quantity": "the principal hyperfine coupling of ¹³C, for the shell and along the axis where it's largest in HSE06, in MHz", "methods_and_checks": ["These are calculated by DFT in VASP, in HSE06, a dielectric-dependent PBE0, r²SCAN and PBEsol, all at HSE06's static structure, with no spin–orbit coupling. Even in the hybrids, a small isotropic part can be off by tens of per cent or more for that reason, as each record's tests on radicals show. Each cell has one k-point. For the same spin density a coupling goes as 1/S. Against measured couplings, HSE06's median error in size was 7% for nuclei other than transition-metal guests' own, which passed our check, and 39% for those, which missed it: d³ and d⁵ ions were too small, and the d⁷ and d⁸ ions of Co, Ni and Cu too large."], "members": [{"member": "O_C, S = 1", "HSE06": 80.3, "DD-PBE0": 74.6, "r²SCAN": 84.2, "PBEsol": 58.2}, {"member": "Sn_C, S = 1", "note": "its spin is spread widely", "HSE06": 46.4}]}]}